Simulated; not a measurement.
{"subject": "Diffusion of C along the coincidence interface of Rh(111) with O-terminated α-quartz SiO2(0001)", "series": ["Solutes and the host's own atoms diffusing along the coincidence interface of Rh(111) with O-terminated α-quartz SiO2(0001), in which the moving element changes", "Diffusion of C along interfaces of Rh (fcc), in which the liner or cap changes"], "method": "Plane-wave PAW r²SCAN, at a cutoff of 540 eV, with no spin–orbit coupling, zero-point energy, tunnelling or entropy. The periodic cell has 160 sites and one defect, 9.7 Å from its images. Its size is fixed, as are the atoms at its second interface, 14.8 Å away through the Rh and 11.1 Å on the other side. The perfect crystal's cell has 108 sites, and meshes that are about as dense. A learned potential proposed the defect's forms and the hops between them, some of several atoms at once, from 4.5 Å into the Rh, where heights are negative, to 1.0 Å beyond the interface. The guest wasn't tried on the sites of the SiO2 or inside that, where it may lie lower. An optimiser of ours then relaxed on r²SCAN's forces the forms that might be lowest, and the forms and saddles of the lowest routes, aiming at 0.03 eV/Å, on 6 k-points and with a Gaussian smearing of 0.25 eV. Those runs had no spin. Hops in which atoms pass from site to site in a ring round the cell were left out. Each relaxed hop was traced from end to end, in steps that move no atom by more than about 1 Å, so a short one may have no points but its ends and its top. No frequencies were calculated. Each energy is a single point on 28 k-points, with a search for lower electronic states, extrapolated from a smearing of 0.15 eV. There the program solves a few k-points and interpolates to the rest, and the search's trials take a coarser mesh. The other methods are such single points on r²SCAN's deciding structures, on 28 k-points, scaled to their own volume of Rh: PBEsol (510 eV, lengths × 0.9943) and RPBE (510 eV, lengths × 1.0142). Lengths, charges and moments are r²SCAN's. A route is a chain of hops that carries C on without end, at least partly along the named direction, and its migration barrier is its highest point over that defect's lowest form. Each activation energy counts from the lowest state in its own cell, so where the interface binds the mover it can have a higher one than the crystal and still carry more. An activation energy adds the cost of forming that defect from the lowest state of C in the same cell, with the host's atoms taken from or given to the perfect crystal. C was made to travel only as an interstitial.", "known_errors": "In random cases without a gap, a second search, twice as hard and on another potential, changed the easiest direction's value by 0.03 eV on average (2% of the mean value), and by over 0.1 eV in 4 of 32, and the other direction's by 0.02 eV on average (1% of the mean value), and by over 0.1 eV in 3 of 32. In tests, mostly of metals' grain boundaries, a new search in a cell of about twice the area changed the easiest direction's value by 0.15 eV on average (8% of the mean value), and by over 0.1 eV in 7 of 12, and the other direction's by 0.13 eV on average (6% of the mean value), and by over 0.1 eV in 3 of 11. One ordered boundary or interface at 0 K isn't a real one, which is more disordered and has many routes.", "lab_check": "This sort missed its lab check, of activation energies along wires' interfaces. Differences between liners or caps were off by 0.39 eV, or 128% of their measured size. Real liners and caps are often amorphous, and ours are crystals.", "clean_interface": {"method": "r²SCAN", "surface_cells_of_wire_and_partner": [13, 4], "angle_between_their_shortest_lattice_vectors_deg": 13.9, "wire_strain_percent": 0, "partner_principal_strains_percent": [-1.5, -1.5], "wire_thickness_A": 14.8, "partner_thickness_A": 11.1, "wire_atoms_in_a_full_layer": 13, "wire_atoms_added_at_the_interface": 1, "wires_outer_layers": [{"atoms": 1, "spacing_from_the_partners_first_layer_A": -0.61}, {"atoms": 13, "spacing_from_the_partners_first_layer_A": 1.71}], "pairs_across_the_interface": {"Rh-O": {"shortest_A": 1.97, "within_2.5_A": {"pairs_per_nm2": 20.9, "mean_A": 2.13}}, "Rh-Si": {"shortest_A": 2.73, "within_3.04_A": {"pairs_per_nm2": 3.7, "mean_A": 2.9}}}, "work_of_parting_one_layer_within_the_wire_J_m2": 4.72, "found_by": "learned potentials' searches over translations and the number of the wire's atoms, with the lowest forms relaxed in r²SCAN. The orientation and termination were chosen, and the interface was kept sharp."}, "doubts": ["Some of these results are doubtful; see the notes after them."], "in_the_perfect_crystal": [{"defect": "C on a site", "searched": {"PET-MAD": {"starts": 5, "forms": 1}, "r²SCAN": {"forms": 1}}, "forms": [{"form": "A", "C": {"neighbours_A": {"Rh": [1.96, 1.96, 1.96, 1.96, 2.0]}, "next_atom_beyond_those_A": 3.29, "Voronoi_volume_A3": 10.8, "from_the_nearest_Rh_site_A": 1.86, "Bader_charge_e": -0.52}, "over_the_lowest_form_eV": {"r²SCAN": 0.0}}], "lowest_form_over_the_lowest_state_of_C_here_eV": {"r²SCAN": 1.31, "PBEsol": 1.56, "RPBE": 1.27}}, {"defect": "C as an interstitial", "searched": {"PET-MAD": {"starts": 23, "forms": 2, "paths": 8}, "r²SCAN": {"forms": 2, "paths": 1}}, "forms": [{"form": "A", "C": {"neighbours_A": {"Rh": [2.0, 2.0, 2.0, 2.0, 2.0, 2.0]}, "next_atom_beyond_those_A": 3.34, "Voronoi_volume_A3": 8.0, "Bader_charge_e": -0.59}, "over_the_lowest_form_eV": {"r²SCAN": 0.0}}, {"form": "B", "C": {"neighbours_A": {"Rh": [1.86, 1.86, 1.86, 1.86]}, "next_atom_beyond_those_A": 3.18, "Voronoi_volume_A3": 9.7, "Bader_charge_e": -0.39}, "over_the_lowest_form_eV": {"r²SCAN": 1.24}}], "lowest_form_over_the_lowest_state_of_C_here_eV": {"r²SCAN": 0.0, "PBEsol": 0.0, "RPBE": 0.0}, "main_hops": [{"hop": 1, "between_forms": ["A", "B"], "atoms_that_move_A": [["C", 1.64]], "C_at_the_top": {"neighbours_A": {"Rh": [1.82, 1.82, 1.82]}, "next_atom_beyond_those_A": 2.25, "Voronoi_volume_A3": 9.2, "Bader_charge_e": -0.42}, "top_over_its_two_ends_eV": {"r²SCAN": [1.61, 0.37]}, "top_over_the_lowest_form_eV": {"r²SCAN": 1.61}}], "lowest_route_in_any_direction": {"hops_in_a_repeat": 2, "repeat_A": 2.69, "highest_hop": 1, "migration_barrier_eV": {"r²SCAN": 1.61, "PBEsol": 1.82, "RPBE": 1.54}}}], "at_the_interface": [{"defect": "C on a site", "searched": {"PET-MAD": {"starts": 42, "forms": 28}, "r²SCAN": {"forms": 6}}, "forms": [{"form": "A", "C": {"height_A": 0.65, "neighbours_A": {"O": [1.32, 1.36]}, "next_atom_beyond_those_A": 2.06, "Voronoi_volume_A3": 8.1, "from_the_nearest_Rh_site_A": 1.42, "Bader_charge_e": 1.12}, "host_atoms_well_off_their_sites": 3, "over_the_lowest_form_eV": {"r²SCAN": 0.0}}], "lowest_form_over_the_lowest_state_of_C_here_eV": {"r²SCAN": 0.04, "PBEsol": 0.0, "RPBE": 0.0}}, {"defect": "C as an interstitial", "searched": {"PET-MAD": {"starts": 224, "forms": 142, "paths": 799}, "r²SCAN": {"forms": 15, "paths": 9, "further_tops_looked_at": 15}}, "forms": [{"form": "A", "C": {"height_A": 0.16, "neighbours_A": {"O": [1.29]}, "next_atom_beyond_those_A": 1.92, "Voronoi_volume_A3": 9.0, "Bader_charge_e": 0.45}, "over_the_lowest_form_eV": {"r²SCAN": 0.0}}, {"form": "B", "C": {"height_A": 0.16, "neighbours_A": {"O": [1.29]}, "next_atom_beyond_those_A": 1.92, "Voronoi_volume_A3": 9.0, "Bader_charge_e": 0.46}, "atoms_between_sites": ["C", "O"], "host_atoms_well_off_their_sites": 1, "over_the_lowest_form_eV": {"r²SCAN": 0.03}}, {"form": "C", "C": {"height_A": 0.29, "neighbours_A": {"O": [1.3]}, "next_atom_beyond_those_A": 1.94, "Voronoi_volume_A3": 9.4, "Bader_charge_e": 0.46}, "atoms_between_sites": ["C", "O", "O"], "host_atoms_well_off_their_sites": 1, "over_the_lowest_form_eV": {"r²SCAN": 0.06}}, {"form": "D", "C": {"height_A": -1.81, "neighbours_A": {"Rh": [1.98, 1.99, 2.0, 2.03, 2.04, 2.07]}, "next_atom_beyond_those_A": 3.22, "Voronoi_volume_A3": 8.2, "Bader_charge_e": -0.59}, "atoms_between_sites": ["C", "O"], "host_atoms_well_off_their_sites": 1, "over_the_lowest_form_eV": {"r²SCAN": 0.36}}, {"form": "E", "C": {"height_A": -1.83, "neighbours_A": {"Rh": [1.97, 1.99, 2.01, 2.03, 2.04, 2.08]}, "next_atom_beyond_those_A": 2.97, "Voronoi_volume_A3": 8.2, "Bader_charge_e": -0.59}, "over_the_lowest_form_eV": {"r²SCAN": 0.44}}, {"form": "F", "C": {"height_A": -1.87, "neighbours_A": {"Rh": [1.95, 1.97, 1.98, 2.02, 2.02, 2.06]}, "next_atom_beyond_those_A": 3.24, "Voronoi_volume_A3": 8.0, "Bader_charge_e": -0.56}, "atoms_between_sites": ["C", "O"], "host_atoms_well_off_their_sites": 1, "over_the_lowest_form_eV": {"r²SCAN": 0.54}}, {"form": "G", "C": {"height_A": -1.89, "neighbours_A": {"Rh": [1.83, 1.95, 1.97, 1.97]}, "next_atom_beyond_those_A": 2.85, "Voronoi_volume_A3": 9.9, "Bader_charge_e": -0.38}, "atoms_between_sites": ["C", "O", "Rh"], "host_atoms_well_off_their_sites": 2, "over_the_lowest_form_eV": {"r²SCAN": 0.74}}, {"form": "H", "C": {"height_A": -1.52, "neighbours_A": {"Rh": [1.89, 2.03, 2.05, 2.07, 2.11]}, "next_atom_beyond_those_A": 2.8, "Voronoi_volume_A3": 9.6, "Bader_charge_e": -0.5}, "atoms_between_sites": ["C", "Rh"], "host_atoms_well_off_their_sites": 1, "over_the_lowest_form_eV": {"r²SCAN": 0.77}}, {"form": "I", "C": {"height_A": -2.05, "neighbours_A": {"Rh": [1.84, 1.93, 1.93, 1.94]}, "next_atom_beyond_those_A": 2.84, "Voronoi_volume_A3": 9.7, "Bader_charge_e": -0.41}, "atoms_between_sites": ["C", "O"], "host_atoms_well_off_their_sites": 1, "over_the_lowest_form_eV": {"r²SCAN": 0.87}}], "lowest_form_over_the_lowest_state_of_C_here_eV": {"r²SCAN": 0.0}, "main_hops": [{"hop": 1, "between_forms": ["H", "F"], "atoms_that_move_A": [["C", 2.07]], "C_at_the_top": {"height_A": -1.79, "neighbours_A": {"Rh": [1.85, 1.94, 1.95]}, "next_atom_beyond_those_A": 2.35, "Voronoi_volume_A3": 9.8, "Bader_charge_e": -0.47}, "top_over_its_two_ends_eV": {"r²SCAN": [0.35, 0.58]}, "top_over_the_lowest_form_eV": {"r²SCAN": 1.11}}, {"hop": 2, "between_forms": ["I", "E"], "atoms_that_move_A": [["C", 1.59], ["O", 0.81]], "C_at_the_top": {"height_A": -1.91, "neighbours_A": {"Rh": [1.84, 1.9, 1.91]}, "next_atom_beyond_those_A": 2.31, "Voronoi_volume_A3": 9.5, "Bader_charge_e": -0.46}, "top_over_its_two_ends_eV": {"r²SCAN": [0.25, 0.68]}, "top_over_the_lowest_form_eV": {"r²SCAN": 1.12}}, {"hop": 3, "between_forms": ["D", "G"], "atoms_that_move_A": [["C", 1.54], ["Rh", 0.82]], "C_at_the_top": {"height_A": -1.75, "neighbours_A": {"Rh": [1.81, 1.92, 1.92]}, "next_atom_beyond_those_A": 2.41, "Voronoi_volume_A3": 9.8, "Bader_charge_e": -0.4}, "top_over_its_two_ends_eV": {"r²SCAN": [0.75, 0.38]}, "top_over_the_lowest_form_eV": {"r²SCAN": 1.12}}, {"hop": 4, "between_forms": ["D", "I"], "atoms_that_move_A": [["C", 1.58]], "C_at_the_top": {"height_A": -1.84, "neighbours_A": {"Rh": [1.83, 1.91, 1.91]}, "next_atom_beyond_those_A": 2.41, "Voronoi_volume_A3": 9.8, "Bader_charge_e": -0.46}, "top_over_its_two_ends_eV": {"r²SCAN": [0.79, 0.29]}, "top_over_the_lowest_form_eV": {"r²SCAN": 1.15}}], "lowest_route_along_[-101]": {"hops_in_a_repeat": 9, "repeat_A": {"[-101]": 2.69, "[1-21]": 9.31}, "highest_hop": 4, "migration_barrier_eV": {"r²SCAN": 1.15, "PBEsol": 1.24, "RPBE": 1.39}}, "lowest_route_along_[1-21]": {"hops_in_a_repeat": 9, "repeat_A": {"[-101]": 2.69, "[1-21]": 9.31}, "highest_hop": 4, "migration_barrier_eV": {"r²SCAN": 1.15, "PBEsol": 1.24, "RPBE": 1.39}}}], "result": {"in the perfect crystal": {"carried_in_r²SCAN_by": "C as an interstitial", "activation_energy_eV": {"r²SCAN": 1.61, "PBEsol": 1.82, "RPBE": 1.54}}, "along [-101]": {"carried_in_r²SCAN_by": "C as an interstitial"}, "along [1-21]": {"carried_in_r²SCAN_by": "C as an interstitial"}, "easiest_top_over_the_lowest_state_in_the_perfect_crystal_eV": {"r²SCAN": 0.34, "PBEsol": 0.51, "RPBE": 0.52}, "with_the_segregation_energy_counted": {"about": "That difference plus the segregation energy is the change in the activation energy of the flux of C, while it's dilute and in equilibrium with the perfect crystal. A strongly bound one soon fills its sites, and then gains less.", "easiest_direction_less_the_perfect_crystal_eV": {"r²SCAN": -1.27, "PBEsol": -1.31, "RPBE": -1.02}, "agreement": "The methods agree on the sign. In r²SCAN, PBEsol and RPBE that flux has a lower activation energy along the interface. They span 0.29 eV, or 22% of the largest."}, "log10_rates": {"about": "The common logarithm of (kT/h) exp(−E/kT), per second, with that activation energy as E. The prefactor is assumed, and entropies and correlation are left out, so it may be off by a few powers of ten.", "at_100_C": {"easiest direction": {"r²SCAN": -2.6, "PBEsol": -9.9, "RPBE": -12.2, "spread": 9.6}, "perfect crystal": {"r²SCAN": -8.9, "PBEsol": -11.7, "RPBE": -7.9, "spread": 3.8}}, "at_400_C": {"easiest direction": {"r²SCAN": 4.5, "PBEsol": 0.5, "RPBE": -0.8, "spread": 5.3}, "perfect crystal": {"r²SCAN": 1.1, "PBEsol": -0.5, "RPBE": 1.6, "spread": 2.1}}}}, "structures": {"of": "C as an interstitial, at the interface, relaxed in r²SCAN", "cell_A": [[9.4058, 2.3273, 0.0], [-6.7184, 6.982, 0.0], [1.2485, 0.1723, 25.9086]], "interface_at_z_A": 12.95, "symbols": "Rh Rh Rh Rh Rh Rh Rh Rh Rh Rh Rh Rh Rh Si Si Si Si O O O O O O O O Rh Rh Rh Rh Rh Rh Rh Rh Rh Rh Rh Rh Rh Rh Rh Rh Rh Rh Rh Rh Rh Rh Rh Rh Rh Rh Rh Rh Rh Rh Rh Rh Rh Rh Rh Rh Rh Rh Rh Rh Rh Rh Rh Rh Rh Rh Rh Rh Rh Rh Rh Rh Rh Rh Rh Rh Rh Rh Rh Rh Rh Rh Rh Rh Rh Rh Rh Rh Rh Rh Rh Rh Rh Rh Rh Rh Rh Rh O O O O O O O O Si Si Si Si O O O O O O O O Si Si Si Si O O O O O O O O Si Si Si Si O O O O O O O O Si Si Si Si O O O O O O O O Rh C", "lowest_form_A": [[-2.98, 6.44, 24.56], [2.43, 1.87, 24.94], [1.06, 4.14, 24.84], [-0.33, 6.39, 24.82], [5.12, 1.81, 24.82], [3.71, 4.15, 24.73], [2.33, 6.46, 24.86], [1.05, 8.77, 24.84], [6.4, 4.16, 24.82], [5.03, 6.44, 24.83], [3.72, 8.83, 24.82], [-0.25, 1.8, 24.83], [-1.66, 4.07, 24.86], [6.76, 2.8, 22.11], [3.54, 5.82, 22.06], [2.09, 1.31, 22.21], [-1.37, 5.14, 22.06], [6.55, 1.61, 23.21], [3.37, 4.38, 22.75], [-4.51, 6.91, 23.08], [-1.42, 3.8, 22.94], [-1.53, 6.42, 23.09], [1.36, 2.38, 23.24], [3.61, 6.9, 23.31], [6.4, 4.16, 22.87], [-2.92, 5.5, 1.05], [2.51, 0.85, 1.04], [1.15, 3.19, 1.11], [-0.22, 5.5, 1.03], [-1.55, 7.82, 1.11], [3.82, 3.18, 1.03], [2.48, 5.5, 1.1], [1.15, 7.85, 1.04], [6.52, 3.2, 1.03], [5.14, 5.51, 1.04], [3.84, 7.84, 1.06], [-0.19, 0.84, 1.1], [-1.56, 3.18, 1.1], [-1.56, 4.69, 3.26], [-2.88, 7.02, 3.28], [2.48, 2.37, 3.25], [1.14, 4.7, 3.26], [-0.21, 7.02, 3.24], [5.18, 2.36, 3.26], [3.83, 4.69, 3.24], [2.48, 7.02, 3.28], [7.86, 2.36, 3.24], [6.52, 4.69, 3.26], [-4.24, 4.71, 3.24], [-5.58, 7.02, 3.25], [-0.2, 2.37, 3.26], [-0.21, 3.91, 5.44], [-1.55, 6.23, 5.45], [3.82, 1.57, 5.46], [2.48, 3.9, 5.44], [1.14, 6.24, 5.45], [6.51, 1.58, 5.45], [5.16, 3.9, 5.44], [3.82, 6.23, 5.45], [2.48, 8.56, 5.45], [7.86, 3.9, 5.44], [-2.9, 3.9, 5.44], [-4.24, 6.23, 5.46], [1.14, 1.58, 5.45], [1.13, 3.12, 7.65], [-0.2, 5.45, 7.62], [-1.55, 7.77, 7.65], [3.82, 3.12, 7.64], [2.47, 5.44, 7.67], [1.14, 7.76, 7.64], [6.52, 3.11, 7.65], [5.17, 5.45, 7.62], [3.8, 7.76, 7.67], [-0.21, 0.78, 7.63], [-1.54, 3.11, 7.63], [-2.89, 5.43, 7.64], [2.46, 0.78, 7.65], [2.44, 2.29, 9.87], [1.14, 4.65, 9.87], [-0.21, 6.97, 9.8], [5.16, 2.34, 9.78], [3.82, 4.67, 9.78], [2.47, 6.96, 9.94], [7.85, 2.3, 9.87], [6.51, 4.64, 9.81], [5.16, 6.98, 9.8], [-5.58, 6.95, 9.84], [-0.2, 2.3, 9.81], [-1.56, 4.64, 9.79], [-2.9, 6.97, 9.79], [3.83, 1.5, 11.89], [2.58, 3.81, 12.03], [1.1, 6.26, 12.16], [6.48, 1.58, 11.97], [5.17, 3.9, 11.93], [3.88, 6.24, 12.01], [2.47, 8.52, 12.04], [7.82, 3.89, 11.99], [-2.89, 3.87, 11.93], [-4.19, 6.19, 12.06], [1.15, 1.44, 12.03], [-0.26, 3.8, 11.99], [-1.56, 6.17, 11.91], [4.94, 1.44, 13.69], [1.13, 4.36, 14.4], [9.83, 2.49, 13.72], [5.56, 5.94, 13.7], [0.35, 6.88, 14.27], [3.84, 3.76, 13.74], [-3.69, 6.18, 14.26], [8.0, 4.38, 13.94], [1.13, 5.84, 15.2], [4.34, 2.6, 14.74], [-3.53, 4.66, 14.86], [8.95, 3.39, 14.78], [5.54, 3.13, 15.65], [2.65, 6.26, 15.43], [0.63, 1.86, 15.68], [-1.92, 4.78, 15.4], [0.4, 5.36, 16.55], [3.25, 1.86, 15.67], [5.11, 6.54, 16.2], [8.09, 2.48, 15.84], [6.7, 2.6, 16.65], [3.62, 6.18, 16.72], [1.93, 1.62, 16.58], [-1.1, 4.85, 16.86], [-0.43, 8.13, 17.22], [3.5, 4.73, 17.41], [-4.82, 7.12, 17.24], [-1.15, 3.39, 17.47], [-1.69, 5.96, 17.88], [1.94, 2.66, 17.8], [3.14, 7.28, 17.77], [6.78, 3.62, 17.9], [-1.01, 7.31, 18.49], [2.61, 3.93, 18.52], [3.82, 8.6, 18.4], [7.34, 4.96, 18.57], [-2.22, 8.1, 19.21], [1.43, 4.81, 19.13], [9.3, 2.44, 19.04], [6.13, 5.93, 18.98], [0.19, 7.04, 19.54], [3.57, 3.49, 19.73], [4.84, 8.15, 19.55], [-1.15, 2.33, 19.87], [1.03, 5.86, 20.28], [4.34, 2.23, 20.38], [5.69, 6.93, 20.17], [9.09, 3.35, 20.35], [5.82, 2.66, 20.81], [2.35, 6.34, 21.06], [1.16, 1.34, 20.89], [-2.45, 5.28, 20.88], [0.09, 5.18, 21.38], [3.56, 1.66, 21.67], [4.89, 6.03, 21.22], [8.28, 2.65, 21.55], [-1.69, 6.59, 14.36], [1.15, 4.49, 13.11]], "top_of_the_easiest_route_A": [[-2.98, 6.44, 24.56], [2.43, 1.87, 24.94], [1.06, 4.14, 24.84], [-0.33, 6.39, 24.82], [5.12, 1.81, 24.82], [3.71, 4.15, 24.73], [2.33, 6.46, 24.86], [1.05, 8.77, 24.84], [6.4, 4.16, 24.82], [5.03, 6.44, 24.83], [3.72, 8.83, 24.82], [-0.25, 1.8, 24.83], [-1.66, 4.07, 24.86], [6.76, 2.8, 22.11], [3.54, 5.82, 22.06], [2.09, 1.31, 22.21], [-1.37, 5.14, 22.06], [6.55, 1.61, 23.21], [3.37, 4.38, 22.75], [-4.51, 6.91, 23.08], [-1.42, 3.8, 22.94], [-1.53, 6.42, 23.09], [1.36, 2.38, 23.24], [3.61, 6.9, 23.31], [6.4, 4.16, 22.87], [-2.92, 5.54, 1.04], [2.51, 0.88, 1.04], [1.16, 3.22, 1.11], [-0.21, 5.53, 1.03], [-1.54, 7.85, 1.11], [3.83, 3.21, 1.03], [2.49, 5.53, 1.11], [1.16, 7.88, 1.04], [6.53, 3.22, 1.03], [5.15, 5.54, 1.04], [3.85, 7.87, 1.06], [-0.19, 0.86, 1.1], [-1.56, 3.21, 1.1], [-1.54, 4.75, 3.27], [-2.87, 7.08, 3.28], [2.5, 2.42, 3.25], [1.15, 4.76, 3.26], [-0.19, 7.07, 3.24], [5.19, 2.42, 3.27], [3.84, 4.75, 3.25], [2.5, 7.08, 3.28], [7.87, 2.42, 3.24], [6.53, 4.75, 3.25], [-4.23, 4.77, 3.23], [-5.56, 7.08, 3.25], [-0.19, 2.43, 3.26], [-0.19, 3.99, 5.45], [-1.54, 6.32, 5.44], [3.84, 1.67, 5.46], [2.5, 3.99, 5.44], [1.16, 6.33, 5.45], [6.53, 1.67, 5.45], [5.19, 3.99, 5.44], [3.85, 6.32, 5.45], [2.5, 8.65, 5.46], [7.88, 3.99, 5.45], [-2.87, 3.99, 5.43], [-4.22, 6.32, 5.46], [1.16, 1.66, 5.45], [1.15, 3.24, 7.64], [-0.18, 5.58, 7.59], [-1.53, 7.89, 7.65], [3.85, 3.23, 7.65], [2.51, 5.56, 7.64], [1.17, 7.88, 7.65], [6.54, 3.22, 7.66], [5.21, 5.57, 7.59], [3.85, 7.88, 7.67], [-0.18, 0.9, 7.65], [-1.51, 3.22, 7.66], [-2.86, 5.55, 7.64], [2.5, 0.89, 7.64], [2.52, 2.44, 9.84], [1.14, 4.79, 9.84], [-0.19, 7.11, 9.8], [5.21, 2.46, 9.82], [3.89, 4.78, 9.81], [2.52, 7.13, 9.92], [7.89, 2.44, 9.88], [6.57, 4.76, 9.82], [5.22, 7.1, 9.8], [-5.54, 7.09, 9.87], [-0.18, 2.42, 9.86], [-1.51, 4.74, 9.84], [-2.88, 7.1, 9.81], [3.86, 1.67, 11.97], [2.53, 3.81, 12.82], [1.11, 6.45, 12.09], [6.52, 1.71, 11.98], [5.2, 3.99, 11.98], [3.88, 6.33, 12.03], [2.54, 8.68, 12.04], [7.91, 4.01, 12.06], [-2.8, 3.99, 11.94], [-4.2, 6.32, 12.07], [1.21, 1.66, 11.97], [-0.11, 4.02, 12.07], [-1.53, 6.3, 11.89], [4.89, 1.47, 13.76], [0.86, 4.2, 13.96], [9.45, 1.78, 13.98], [5.46, 5.9, 13.6], [0.26, 6.76, 14.17], [3.6, 3.7, 14.5], [-3.8, 6.15, 14.22], [8.1, 4.09, 14.02], [1.0, 5.52, 14.93], [4.42, 2.46, 15.04], [-3.68, 4.62, 14.81], [9.04, 3.08, 14.86], [5.76, 2.98, 15.73], [2.46, 6.03, 15.34], [0.98, 1.52, 15.39], [-2.09, 4.72, 15.35], [0.3, 5.06, 16.32], [3.57, 1.48, 16.03], [4.91, 6.46, 16.1], [8.29, 2.53, 16.2], [6.82, 2.48, 16.83], [3.43, 6.04, 16.62], [2.04, 1.38, 16.59], [-1.19, 4.68, 16.76], [-0.33, 7.97, 17.26], [3.41, 4.61, 17.37], [-4.86, 6.93, 17.3], [-1.3, 3.2, 17.34], [-1.64, 5.8, 17.85], [1.84, 2.53, 17.71], [3.0, 7.15, 17.71], [6.7, 3.45, 18.11], [-0.98, 7.15, 18.49], [2.55, 3.77, 18.45], [3.71, 8.42, 18.41], [7.32, 4.85, 18.59], [-2.17, 7.94, 19.24], [1.39, 4.64, 19.14], [9.25, 2.3, 19.09], [6.14, 5.85, 19.02], [0.21, 6.9, 19.55], [3.56, 3.32, 19.63], [4.74, 7.98, 19.56], [-1.06, 2.3, 19.82], [1.04, 5.74, 20.28], [4.36, 2.13, 20.35], [5.69, 6.86, 20.19], [9.1, 3.3, 20.34], [5.81, 2.62, 20.82], [2.38, 6.27, 21.01], [1.18, 1.29, 20.88], [-2.45, 5.26, 20.87], [0.11, 5.13, 21.42], [3.57, 1.63, 21.67], [4.93, 5.98, 21.28], [8.28, 2.66, 21.58], [-1.78, 6.56, 14.32], [2.53, 4.49, 11.12]]}, "notes_on_the_results": {"doubts": ["For C on a site, at the interface: the host can rebuild around it into a structure that is 0.20 eV lower in r²SCAN, at the relaxations' settings. That was set aside, so its forms here are only metastable."]}, "run_times": ["search for forms and paths on the learned potential PET-MAD, 19 runs (108 to 161 atoms): 1 to 533 s each on 8 vCPUs (AMD EPYC, AMD EPYC 9755, Intel Xeon).", "search for forms and paths on the learned potential PET-MAD, 3 runs (160 to 161 atoms): 1 to 8,640 s each on 16 vCPUs (AMD EPYC, AMD EPYC 9755).", "r²SCAN relaxations of forms, paths and saddles in the DFT code, 38 runs (160 to 161 atoms): 113 to 3,203 s each on 16 vCPUs (AMD EPYC, AMD EPYC 9755, Intel Xeon, Intel Xeon 6975P-C).", "force constants on the learned potential PET-MAD, from which DFT's optimiser starts (160 atoms): 68 s on 8 vCPUs (AMD EPYC 9755).", "r²SCAN relaxations of forms, paths and saddles in the DFT code (160 atoms): 19 s on one H100.", "r²SCAN single point, with a search for lower electronic states, in the DFT code, 15 runs (160 to 161 atoms): 59 to 83 s each on one H100.", "PBEsol stresses of the perfect crystal, for its lattice, in the DFT code (1 atoms): 6 s on 16 vCPUs (AMD EPYC).", "PBEsol single point, with a search for lower electronic states, in the DFT code, 7 runs (108 to 161 atoms): 22 to 35 s each on one H100.", "RPBE stresses of the perfect crystal, for its lattice, in the DFT code (1 atoms): 5 s on 16 vCPUs (AMD EPYC).", "RPBE single point, with a search for lower electronic states, in the DFT code, 6 runs (108 to 161 atoms): 24 to 51 s each on one H100.", "RPBE single point, with a search for lower electronic states, in the DFT code (160 atoms): 27 s on one H200.", "r²SCAN relaxations of forms, paths and saddles in the DFT code, 4 runs (108 to 109 atoms): 360 to 463 s each on 8 vCPUs (AMD EPYC, Intel Xeon).", "r²SCAN single point, with a search for lower electronic states, in the DFT code, 4 runs (108 to 109 atoms): 426 to 1,029 s each on 16 vCPUs (Intel Xeon, Intel Xeon 6975P-C).", "PBEsol single point, with a search for lower electronic states, in the DFT code, 3 runs (108 to 109 atoms): 168 to 264 s each on 16 vCPUs (AMD EPYC 9R45, Intel Xeon).", "RPBE single point, with a search for lower electronic states, in the DFT code, 3 runs (108 to 109 atoms): 181 to 703 s each on 16 vCPUs (AMD EPYC, AMD EPYC 9R45, Intel Xeon).", "r²SCAN single point, with a search for lower electronic states, in the DFT code (108 atoms): 37 s on one H200."]}